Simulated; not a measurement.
{"material": "F-43m ZnTe(100) on I4/mmm Sr₂ZnN₂(001)", "family": "junctions of semiconductors and insulators", "design": {"substrate": "Sr2ZnN2", "film": "ZnTe", "fit": 1}, "method": "One abrupt interface between two stoichiometric slabs in vacuum, at 0 K, with the film strained to the substrate. Indices are on the axes of each space group's standard setting. Each crystal was relaxed beforehand in r²SCAN+rVV10 in VASP. The learned potential PET-MAD ranked its faces and endings, and with D3 chose the arrangement, and but for magnetic metals and some other magnets set the film's thinning and inner displacements and each slab's far face, which DFT holds as they are. r²SCAN+rVV10 in our DFT code (PAW, 480 eV, dipole correction) relaxed up to 6 Å on each side of the interface, and the same atoms of each slab alone, for up to three pairs of endings. The values are those of the pair with the highest work of separation less the cost of its two cuts, which is the potential's less what the bare slabs gain in DFT. Band edges are those of the unstrained bulk crystals in HSE06, plus any spin–orbit shift from r²SCAN in VASP, lined up by the atoms' potentials in each slab's middle, and followed to the interface along any field there.", "check_against_measurements": {"summary": "The valence offsets were compared with published measurements on 103 pairs, whatever face was measured, and the conduction offsets on 40, many of them derived from measured gaps. They were 0.91 and 0.93 eV off (root mean square). Half of the valence offsets were within 0.38 eV, but 19 missed by over 1 eV, and the worst by 3.9 eV. Sorted afterwards, those with a face that is said to be made neutral by a partly filled plane, or with a warning of a field, did no better than predicting no change, and those with a gap of over 6 eV were about 1.2 eV off. The work and the dipole are unchecked. About a fifth of the library was added after this comparison: most of its magnets, ordered alloys and semimetals, every crystal of over 24 atoms, and those with Pr, Nd or a noble gas.", "properties": {"valence offset": {"bar": "missed, with a mean error in a change of 0.92 eV, against a bar of 0.35 and 1.76 for predicting no change", "least_change_taken_as_resolved": "0.95 eV"}, "conduction offset": {"bar": "missed, with a mean error in a change of 0.70 eV, against a bar of 0.35 and 1.42 for predicting no change", "least_change_taken_as_resolved": "0.95 eV"}}}, "known_limit": "Our DFT code often warns that a k-mesh, which is shifted off Γ, lacks the crystal's symmetry. For 107 bulk crystals with that warning, the HSE06 gaps were within 0.1 eV of VASP's. Its effect on the slabs is untested.", "warnings": ["Nothing tests how far the two crystals would react in time, or whether this interface could be grown. Other faces, endings or oxygen contents can give very different values."], "caution": "Some of these results are doubtful; see the notes after them.", "substrate": {"formula": "Sr2ZnN2", "space_group": "I4/mmm", "lattice_lengths_A": [3.841, 3.841, 12.784], "face": "(001)", "cells_in_the_ending": 1, "outer_planes_before_relaxing": "SrN, Zn at 2.0 Å", "on_the_relaxed_bare_face": "each element's outermost atom lies at a depth of 0.0 Å for Sr, 0.2 Å for N and 2.1 Å for Zn", "hse06_gap_eV": 1.62, "r2scan_rvv10_gap_without_spin_orbit_coupling_eV": 1.08, "spin_orbit_coupling_included": true, "bare_ionisation_energy_eV": 2.22, "bare_electron_affinity_eV": 0.6}, "film": {"formula": "ZnTe", "space_group": "F-43m", "lattice_lengths_A": [6.085, 6.085, 6.085], "face": "(100)", "cells_in_the_ending": 2, "outer_planes_before_relaxing": "Zn, Te₂ at 1.5 Å", "on_the_relaxed_bare_face": "each element's outermost atom lies at a depth of 0.0 Å for Zn and 0.1 Å for Te", "note": "The lattice lengths are the unstrained crystal's, and the bare levels the strained film's.", "hse06_gap_eV": 2.03, "r2scan_rvv10_gap_without_spin_orbit_coupling_eV": 1.83, "spin_orbit_coupling_included": true, "bare_ionisation_energy_eV": 5.15, "bare_electron_affinity_eV": 3.12}, "fit": "4 cells of ZnTe(100) on 5 of Sr₂ZnN₂(001), with [01-1] along [2-10], in 73.8 Å² and 148 atoms; the film is strained by −0.2% and −0.2% in the plane and +0.2% along its normal", "values": {"valence_offset_eV": -0.14, "conduction_offset_eV": 0.27, "work_of_separation_J_per_m2": 1.03, "shortest_distance_across_A": 1.9, "interface_dipole_eV": 2.79, "alignment": "between types I and II, as the two valence edges are nearly level"}, "standard_errors": {}, "definitions": {"valence_offset_eV": "The film's valence edge less the substrate's.", "conduction_offset_eV": "The film's conduction edge less the substrate's.", "work_of_separation_J_per_m2": "The energy to part the interface into two relaxed slabs, with the film still strained.", "shortest_distance_across_A": "The shortest distance between an atom of the substrate and one of the film.", "interface_dipole_eV": "How far joining raises the film's levels against the substrate's, from where a common vacuum level puts them."}, "search": ["the learned potential PET-MAD, with D3's dispersion, relaxed 32 placings of 2 pairs of endings, and has a work of separation of 1.01 J/m² for this one", "Sr₂ZnN₂ ends, before relaxing and in one cell of its face, in SrN, Zn at 2.0 Å", "ZnTe(100) is made neutral by a partly filled outer plane, and ends, before relaxing and in 2 cells of its face, in Zn, Te₂ at 1.5 Å"], "other_endings": ["in the same DFT with ZnTe ending in Te, Zn₂ at 1.5 Å, which ranks 0.84 J/m² behind: valence offset −1.27 eV, conduction offset −0.86 eV, dipole +2.68 eV and work of separation 0.42 J/m², with a bare ionisation energy of 6.17 eV for ZnTe and Te–N nearest across (its joined cell's furthest atom, of Zn, moved 0.94 Å; less sure, for states deep in a bare slab's gap)"], "bonding": "shortest distance across 1.90 Å (Zn–N, the film's atom first); contacts within 1.17 times their covalent radii and 0.7 Å of both atoms' shortest: Zn–N 2.7 per nm² at 1.90–1.91 Å, Te–Sr 8.1 per nm² at 3.22–3.60 Å", "structure": {"cell_A": [[3.841, 7.682, 0.0], [-7.682, 3.841, 0.0], [0.0, 0.0, 56.0]], "symbols": "Sr N Zn N Sr Sr N Zn N Sr Sr N Zn N Sr Sr N Zn N Sr Sr N Zn N Sr Sr N Zn N Sr Sr N Zn N Sr Sr N Zn N Sr Sr N Zn N Sr Sr N Zn N Sr Sr N Zn N Sr Sr N Zn N Sr Sr N Zn N Sr Sr N Zn N Sr Sr N Zn N Sr Sr N Zn N Sr Sr N Zn N Sr Sr N Zn N Sr Sr N Zn N Sr Sr N Zn N Sr Zn Te Te Zn Zn Te Te Zn Zn Te Te Zn Zn Te Te Zn Zn Te Te Zn Zn Te Te Zn Zn Te Te Zn Zn Te Te Zn Zn Te Te Zn Zn Te Te Zn Zn Te Te Zn Zn Te Te Zn", "substrate_atoms": 100, "positions_from_the_learned_potential_A": [[0.01, 7.68, 7.12], [-1.92, 5.76, 7.41], [-1.92, 5.76, 9.23], [-1.92, 5.76, 11.06], [-0.0, 7.68, 11.24], [-1.92, 5.76, 13.58], [-0.0, 7.68, 13.78], [-0.0, 7.68, 15.61], [-0.0, 7.68, 17.43], [-1.92, 5.76, 17.63], [-0.0, 7.68, 19.98], [-1.92, 5.76, 20.17], [-1.92, 5.76, 22.0], [-1.92, 5.76, 23.82], [-0.0, 7.68, 24.02], [-1.92, 5.76, 26.39], [-0.0, 7.69, 26.76], [-3.86, 3.82, 28.25], [-3.86, 3.81, 30.03], [-2.06, 5.71, 30.52], [-3.84, 3.84, 7.12], [-1.92, 9.6, 7.41], [-1.92, 9.6, 9.23], [-1.92, 9.6, 11.06], [-3.85, 3.84, 11.24], [-1.92, 9.6, 13.58], [-3.84, 3.84, 13.78], [-3.84, 3.84, 15.61], [-3.84, 3.84, 17.43], [-1.92, 9.6, 17.63], [-3.84, 3.84, 19.98], [-1.92, 9.6, 20.17], [-1.92, 9.6, 22.0], [-1.92, 9.6, 23.82], [-3.84, 3.84, 24.02], [-1.93, 9.6, 26.36], [-3.83, 3.84, 26.44], [-3.84, 7.68, 28.3], [-3.85, 7.68, 30.09], [-2.08, 9.76, 30.59], [-3.84, 7.68, 7.12], [-5.76, 5.76, 7.41], [-5.76, 5.76, 9.23], [-5.76, 5.76, 11.06], [-3.85, 7.68, 11.24], [-5.76, 5.76, 13.58], [-3.84, 7.68, 13.78], [-3.84, 7.68, 15.61], [-3.84, 7.68, 17.43], [-5.76, 5.76, 17.63], [-3.84, 7.68, 19.98], [-5.76, 5.76, 20.17], [-5.76, 5.76, 22.0], [-5.76, 5.76, 23.82], [-3.84, 7.68, 24.02], [-5.75, 5.76, 26.36], [-3.84, 7.68, 26.48], [-7.67, 3.86, 28.25], [0.0, 0.03, 30.03], [-5.59, 5.62, 30.58], [-7.68, 3.84, 7.12], [1.92, 5.76, 7.41], [1.92, 5.76, 9.23], [1.92, 5.76, 11.06], [3.84, 7.68, 11.24], [1.92, 5.76, 13.58], [3.84, 7.68, 13.78], [3.84, 7.68, 15.61], [3.84, 7.68, 17.43], [1.92, 5.76, 17.63], [3.84, 7.68, 19.98], [1.92, 5.76, 20.17], [1.92, 5.76, 22.0], [1.92, 5.76, 23.82], [3.84, 7.68, 24.02], [1.93, 5.76, 26.39], [3.83, 7.69, 26.44], [0.03, 3.8, 28.58], [-0.01, 3.84, 30.43], [2.06, 5.8, 30.51], [0.01, 3.84, 7.12], [-1.92, 1.92, 7.41], [-1.92, 1.92, 9.23], [-1.92, 1.92, 11.06], [-0.0, 3.84, 11.24], [-1.92, 1.92, 13.58], [-0.0, 3.84, 13.78], [-0.0, 3.84, 15.61], [-0.0, 3.84, 17.43], [-1.92, 1.92, 17.63], [-0.0, 3.84, 19.98], [-1.92, 1.92, 20.17], [-1.92, 1.92, 22.0], [-1.92, 1.92, 23.82], [-0.0, 3.84, 24.02], [-1.92, 1.92, 26.39], [0.0, 3.84, 26.76], [-0.03, 7.72, 28.58], [0.0, 7.67, 30.43], [-1.91, 1.91, 30.59], [2.89, 6.72, 48.88], [-5.05, 5.88, 48.83], [-0.7, 3.7, 48.83], [-3.83, 7.67, 47.24], [0.01, 5.75, 47.24], [1.94, 4.8, 45.7], [0.0, 0.94, 45.7], [2.89, 6.71, 44.17], [0.97, 2.87, 44.17], [-4.79, 5.75, 42.65], [-0.95, 3.83, 42.65], [-3.83, 7.67, 41.12], [0.01, 5.75, 41.12], [1.93, 4.79, 39.6], [0.01, 0.95, 39.6], [2.89, 6.71, 38.07], [0.97, 2.87, 38.07], [-4.8, 5.71, 36.52], [-0.97, 3.79, 36.59], [-3.83, 7.68, 35.08], [0.01, 5.75, 35.17], [2.01, 5.04, 33.61], [-0.0, 1.1, 33.34], [0.33, 3.58, 32.29], [-2.88, 4.8, 48.88], [0.71, 7.8, 48.83], [-2.62, 9.47, 48.83], [-1.91, 1.91, 47.24], [-5.75, 3.83, 47.24], [-3.83, 2.88, 45.7], [-1.92, 6.7, 45.7], [-2.87, 4.79, 44.17], [-0.95, 8.63, 44.17], [0.97, 7.67, 42.65], [-2.87, 9.59, 42.65], [-1.91, 1.91, 41.12], [-5.75, 3.83, 41.12], [-3.83, 2.87, 39.6], [-1.91, 6.71, 39.6], [-2.87, 4.79, 38.07], [-0.95, 8.63, 38.07], [0.99, 7.7, 36.58], [-2.85, 9.64, 36.52], [-1.91, 1.9, 35.0], [-5.74, 3.83, 34.88], [-3.8, 2.73, 33.34], [-1.98, 6.47, 33.61], [-0.32, 7.93, 32.28]], "relaxed_positions_A": [[0.01, 7.68, 7.12], [-1.92, 5.76, 7.41], [-1.92, 5.76, 9.23], [-1.92, 5.76, 11.06], [-0.0, 7.68, 11.24], [-1.92, 5.76, 13.58], [0.0, 7.68, 13.78], [0.0, 7.68, 15.61], [0.0, 7.68, 17.43], [-1.92, 5.76, 17.63], [0.0, 7.68, 19.98], [-1.92, 5.76, 20.17], [-1.92, 5.76, 22.0], [-1.92, 5.76, 23.82], [0.0, 7.68, 24.02], [-1.93, 5.76, 26.38], [0.0, 7.69, 26.77], [-3.84, 3.81, 28.25], [-3.85, 3.8, 30.04], [-2.04, 5.72, 30.49], [-3.84, 3.84, 7.12], [-1.92, 9.6, 7.41], [-1.92, 9.6, 9.23], [-1.92, 9.6, 11.06], [-3.85, 3.84, 11.24], [-1.92, 9.6, 13.58], [-3.84, 3.84, 13.78], [-3.84, 3.84, 15.61], [-3.84, 3.84, 17.43], [-1.92, 9.6, 17.63], [-3.84, 3.84, 19.98], [-1.92, 9.6, 20.17], [-1.92, 9.6, 22.0], [-1.92, 9.6, 23.82], [-3.84, 3.84, 24.02], [-1.93, 9.61, 26.36], [-3.83, 3.84, 26.44], [-3.84, 7.68, 28.31], [-3.84, 7.68, 30.1], [-2.08, 9.75, 30.54], [-3.84, 7.68, 7.12], [-5.76, 5.76, 7.41], [-5.76, 5.76, 9.23], [-5.76, 5.76, 11.06], [-3.85, 7.68, 11.24], [-5.76, 5.76, 13.58], [-3.84, 7.68, 13.78], [-3.84, 7.68, 15.61], [-3.84, 7.68, 17.43], [-5.76, 5.76, 17.63], [-3.84, 7.68, 19.98], [-5.76, 5.76, 20.17], [-5.76, 5.76, 22.0], [-5.76, 5.76, 23.82], [-3.84, 7.68, 24.02], [-5.75, 5.75, 26.36], [-3.84, 7.68, 26.49], [-7.68, 3.87, 28.25], [0.0, 0.03, 30.04], [-5.6, 5.61, 30.54], [-7.68, 3.84, 7.12], [1.92, 5.76, 7.41], [1.92, 5.76, 9.23], [1.92, 5.76, 11.06], [3.84, 7.68, 11.24], [1.92, 5.76, 13.58], [3.84, 7.68, 13.78], [3.84, 7.68, 15.61], [3.84, 7.68, 17.43], [1.92, 5.76, 17.63], [3.84, 7.68, 19.98], [1.92, 5.76, 20.17], [1.92, 5.76, 22.0], [1.92, 5.76, 23.82], [3.84, 7.68, 24.02], [1.94, 5.76, 26.38], [3.83, 7.68, 26.44], [0.02, 3.81, 28.58], [-0.02, 3.86, 30.44], [2.04, 5.79, 30.49], [0.01, 3.84, 7.12], [-1.92, 1.92, 7.41], [-1.92, 1.92, 9.23], [-1.92, 1.92, 11.06], [-0.0, 3.84, 11.24], [-1.92, 1.92, 13.58], [0.0, 3.84, 13.78], [0.0, 3.84, 15.61], [0.0, 3.84, 17.43], [-1.92, 1.92, 17.63], [0.0, 3.84, 19.98], [-1.92, 1.92, 20.17], [-1.92, 1.92, 22.0], [-1.92, 1.92, 23.82], [0.0, 3.84, 24.02], [-1.92, 1.92, 26.38], [0.0, 3.84, 26.77], [-0.02, 7.71, 28.58], [0.02, 7.66, 30.44], [-1.92, 1.91, 30.59], [2.89, 6.72, 48.91], [-5.05, 5.88, 48.86], [-0.7, 3.71, 48.86], [-3.83, 7.67, 47.27], [0.01, 5.75, 47.27], [1.94, 4.8, 45.73], [0.0, 0.94, 45.73], [2.89, 6.71, 44.2], [0.97, 2.87, 44.2], [-4.79, 5.75, 42.68], [-0.95, 3.83, 42.68], [-3.83, 7.67, 41.15], [0.01, 5.75, 41.15], [1.93, 4.79, 39.63], [0.01, 0.95, 39.63], [2.89, 6.71, 38.1], [0.97, 2.87, 38.1], [-4.8, 5.71, 36.54], [-0.96, 3.8, 36.61], [-3.83, 7.67, 35.09], [0.01, 5.75, 35.18], [2.01, 5.04, 33.62], [-0.01, 1.1, 33.38], [0.34, 3.57, 32.29], [-2.88, 4.8, 48.91], [0.71, 7.8, 48.86], [-2.62, 9.47, 48.86], [-1.91, 1.91, 47.27], [-5.75, 3.83, 47.27], [-3.83, 2.88, 45.73], [-1.92, 6.7, 45.73], [-2.87, 4.79, 44.2], [-0.95, 8.63, 44.2], [0.97, 7.67, 42.68], [-2.87, 9.59, 42.68], [-1.91, 1.91, 41.15], [-5.75, 3.83, 41.15], [-3.83, 2.87, 39.63], [-1.91, 6.71, 39.63], [-2.87, 4.79, 38.1], [-0.95, 8.63, 38.1], [0.98, 7.7, 36.61], [-2.86, 9.63, 36.54], [-1.91, 1.91, 35.04], [-5.75, 3.83, 34.9], [-3.81, 2.72, 33.38], [-1.99, 6.46, 33.63], [-0.34, 7.94, 32.29]], "largest_force_eV_per_A": 0.074}, "notes_on_the_results": {"warnings": ["Alone, the slab of Sr₂ZnN₂ has states deep in its gap, as a face that isn't fully reconstructed does. Its bare levels, the dipole and the work may therefore be far from a real surface's, and so may the line-up where the crystals hardly bond.", "ZnTe's bare levels, and so the dipole, are those of its partly filled plane, and may be far from a real surface's. So may the line-up, where the crystals hardly bond.", "Alone, the slab of ZnTe has rearranged, moving an atom of Zn by 1.4 Å. Its bare levels are that slab's, and the work is measured against it."]}, "run_times": ["structure search with the learned potential PET-MAD and D3 (148 atoms): 242 s on 16 vCPUs (AMD EPYC).", "r²SCAN+rVV10 potentials and edges of a bulk crystal in our DFT code, 2 runs (2 to 5 atoms): 4 s each on 16 vCPUs (AMD EPYC).", "HSE06 band edges of a bulk crystal in our DFT code, 2 runs (2 to 5 atoms): 6 to 26 s each on 16 vCPUs (AMD EPYC, Intel Xeon).", "r²SCAN+rVV10 relaxation of a slab in our DFT code, 5 runs (48 to 148 atoms): 59 to 583 s each on 16 vCPUs (Intel Xeon).", "r²SCAN+rVV10 single point of a slab in our DFT code, 4 runs (48 to 148 atoms): 57 to 713 s each on 16 vCPUs (Intel Xeon).", "r²SCAN+rVV10 single point of a slab in our DFT code (148 atoms): 432 s on 60 vCPUs (AMD EPYC)."]}